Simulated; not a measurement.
{"formula": "YAg2Ga", "space_group": "P6_3/mmc", "property": "orbital make-up of the electronic states", "method": {"name": "r²SCAN, with Löwdin's projections of the states", "program": "our DFT code", "known_error": "In our tests on 61 crystals, our DFT code and VASP agreed within 0.05 eV on a centre and 1 point on a share nine times in ten, but another choice of orbitals often changes a share by 10 to 60% of itself, and typically moves a centre by 0.1 eV, or by 0.3 for an early metal's d and 0.7 for a metal's p."}, "notes": ["Our DFT code projects the states on free atoms' orbitals, made orthogonal by Löwdin's method, and our own script averages over energy, so counts and shares are approximate.", "A shell's centre is the mean energy of the middle 80% of its filled states, over all its element's atoms, and its marks are the means around their 10% and 90% points. Its count includes its share of the bonds, so a formally empty shell has one too.", "Energies are from the Fermi level, and states are counted down to −12 eV, or −17 for Y 4d, Ga 4s and Ga 4p. A shell may have gaps between its marks, so its centre is a mean and needn't be a level. Weight in a distant band can pull a mark far out, and the centre too.", "Densities of states are of both spins, and are converged to about 5%, except beside narrow peaks and in dips. Those at the Fermi level are averaged over about 0.1 eV, so beside a steep edge they take in its tail.", "The rest of the states lies in shells that aren't named, such as most elements' outer s, or in no orbital, as between the atoms. Most metals' empty p shells aren't projected on, so their neighbours' counts and shares take in part of that weight.", "The d shell of Y is wide enough to take in part of the neighbours' states, so its weight in the filled states and at the Fermi level can be too high."], "structure": {"cell": {"a": 4.558, "c": 9.038}, "sites": [["Y", "2c", "1/3", "2/3", 0.25], ["Ag", "4f", "1/3", "2/3", 0.586], ["Ga", "2a", 0, 0, 0]], "relaxed_in": "r²SCAN", "starting_structure": "a guess, made by putting other elements into a known structure and scaling its cell"}, "values": {"filled_shells": {"Y 4d": {"electrons_per_atom": 2.1, "centre_eV": -2.38, "lower_mark_eV": -6.4, "upper_mark_eV": -0.2}, "Ag 4d": {"electrons_per_atom": 9.7, "centre_eV": -5.41, "lower_mark_eV": -6.1, "upper_mark_eV": -4.5}, "Ga 4s": {"electrons_per_atom": 1.3, "centre_eV": -6.58, "lower_mark_eV": -8.2, "upper_mark_eV": -2.2}, "Ga 4p": {"electrons_per_atom": 2.7, "centre_eV": -2.49, "lower_mark_eV": -6.0, "upper_mark_eV": -0.4}}, "states_at_the_fermi_level_per_eV_per_atom": 0.54, "mean_states_per_eV_per_atom_in_ranges_from_the_fermi_level": {"−1.5 to 0 eV": 0.47, "−0.3 to 0 eV": 0.51, "0 to 0.3 eV": 0.56, "0 to 1.5 eV": 0.33}, "shares_at_the_fermi_level_percent": {"Y 4d": 48, "Ga 4p": 30, "Ag 4d": 7, "Ga 4s": 1, "the rest": 13}, "states_at_the_fermi_level_per_eV_per_atom_of_its_element": {"Y 4d": 1.05, "Ag 4d": 0.081, "Ga 4s": 0.027, "Ga 4p": 0.64}}, "ground_state": {"method": "r²SCAN", "program": "our DFT code", "energy_above_hull_meV_per_atom": 103, "magnetic_order": "none"}, "notes_on_the_results": {"notes": ["Within 1.5 eV of the Fermi level the density of states, per eV and atom and averaged over about 0.1 eV, is highest (0.58) at +0.10 eV. It stays above half of that from −2.33 to +0.72 eV, which reaches beyond those 1.5 eV. Within 1.5 eV of the Fermi level it is lowest (0.12) at +1.25 eV."]}, "run_times": {"this_property": ["Our DFT code, r²SCAN single point with density of states (8 atoms, 324 k-points, 2,312-point k-mesh for the density of states): 34 s on 4 vCPUs (AMD EPYC)."]}}